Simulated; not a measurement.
{"formula": "Ba4PtRe2O12", "space_group": "C2/m", "property": "Bader charges", "method": {"name": "r²SCAN, with Bader's analysis of the density", "program": "our DFT code", "known_error": "In our tests on over 100 crystals, our DFT code's and VASP's mean charges of an element differed by 0.01 e in the median, and by about 0.3 e at most, in perchlorates, where our DFT code's match a calculation with all the electrons."}, "notes": ["Sites are numbered by element in the order of the structure's list, and are given only where an element's atoms differ by 0.05 e or more.", "A Bader charge is not an oxidation state: in a salt it's usually smaller, and in an alloy it also counts how the atoms share the space.", "Our own script averages the atoms' charges, and gives any maximum of the density on a bond between two like atoms of a non-metal or metalloid to those atoms.", "The values leave out spin–orbit coupling.", "The remaining notes are on the crystal's structure and ground state.", "With spin–orbit coupling a gap in r²SCAN is usually too narrow, so it needn't be nearer the real one than the gap without."], "caution": "The crystal's structure or ground state is in some doubt; see the notes after the results.", "structure": {"cell": {"a": 10.494, "b": 5.56, "c": 9.811, "beta": 102.49}, "sites": [["Ba", "4i", 0.1431, 0, 0.3984], ["Ba", "4i", 0.2542, 0, 0.8524], ["Pt", "2a", 0, 0, 0], ["Re", "4i", 0.4568, 0, 0.2648], ["O", "4i", 0.31, 0, 0.1254], ["O", "4i", 0.3723, 0, 0.6313], ["O", "8j", 0.0278, 0.2457, 0.1558], ["O", "8j", 0.1021, 0.2636, 0.6369]], "relaxed_in": "r²SCAN", "starting_structure": "a guess, made by putting other elements into another crystal's structure, and relaxing or resizing it with learned potentials"}, "values": {"mean_charges_e": {"Ba": 1.63, "Pt": 0.92, "Re": 3.04, "O": -1.13}, "charges_of_unlike_sites_e": {"O1": -1.12, "O2": -1.15, "O3": -1.15, "O4": -1.09}, "mean_basin_volumes_Å3": {"Ba": 22.2, "Pt": 18.5, "Re": 8.7, "O": 12.9}}, "ground_state": {"method": "r²SCAN", "program": "our DFT code", "energy_above_hull_meV_per_atom": 0, "magnetic_order": "none"}, "notes_on_the_results": {"notes": ["The remaining notes are on the crystal's structure and ground state.", "In our tests on compounds of Rh, Ir, Pd, Pt or Au with oxygen or a halogen, so narrow a gap in r²SCAN was typically 45 to 65% narrower than HSE06's, which may itself be too wide."]}, "run_times": {"this_property": ["Our DFT code, r²SCAN single point with Bader charges (19 atoms, 147 k-points): 16 s on 16 vCPUs (Intel Xeon)."]}}